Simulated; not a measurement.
{"material": "P-62m Pd₂Si(10-10) on P2/c GdTaO₄(11-1)", "family": "metals on semiconductors and insulators", "design": {"substrate": "GdTaO4", "film": "Pd2Si", "fit": 1}, "method": "One abrupt interface between two stoichiometric slabs in vacuum, at 0 K, with the film strained to the substrate. Indices are on the axes of each space group's standard setting. Each crystal was relaxed beforehand in r²SCAN+rVV10 in VASP. The learned potential PET-MAD ranked its faces and endings, and with D3 chose the arrangement, and but for magnetic metals and some other magnets set the film's thinning and inner displacements and each slab's far face, which DFT holds as they are. r²SCAN+rVV10 in our DFT code (PAW, 480 eV, dipole correction) relaxed up to 6 Å on each side of the interface, and the same atoms of each slab alone, for up to three pairs of endings. The values are those of the pair with the highest work of separation less the cost of its two cuts, which is the potential's less what the bare slabs gain in DFT. Band edges are those of the unstrained bulk crystals in HSE06, plus any spin–orbit shift from r²SCAN in VASP, lined up by the atoms' potentials in each slab's middle, and followed to the interface along any field there.", "check_against_measurements": {"summary": "The barriers were compared with published measurements on 249 pairs, whatever face was measured and with a pair's two barriers related by its measured gap, and were 0.45 eV off for electrons and 0.53 for holes (root mean square), with the largest misses on wide gaps. Their differences between two substrates under one metal beat predicting none, though for electrons only narrowly without the gaps of over 5 eV, but those between two metals on one substrate didn't: they were 0.44 eV off against 0.38, though 70% of those measured at 0.2 eV or more had the right sign. The works were compared with those of 62 pairs, mostly from liquid drops on ceramics or glass and then raised by 28% (the median by which the solid metals' calculated surface energies exceed their liquids' measured surface tensions), and were 0.76 J/m² too high on average, most of all on nitrides, SiC and diamond, and their differences were worse than predicting none (1.04 against 0.54 J/m²). The dipole is unchecked. Where two metals' barriers were calculated to differ by 0.65 eV or more, the measured difference was typically a third of that, so a ranking of metals is the calculation's, and may not hold in real contacts. The 25 electron barriers that were calculated at 0.6 eV or less, with 1.5 eV or more for holes, were 0.5 eV too low on average. About a fifth of the library was added after this comparison: most of its magnets, ordered alloys and semimetals, every crystal of over 24 atoms, and those with Pr, Nd or a noble gas. Eleven electron barriers with those metals, seven of them Cr's, were then 0.77 eV off, or 0.43 without Cr on BN, which was 2.2 eV too low. Three more were stopped unfinished.", "properties": {"electron barrier": {"bar": "missed, with an error in a change of substrate of 0.63 eV, against a bar of 0.40 and 1.31 for predicting no change", "least_change_taken_as_resolved": "0.65 eV"}, "hole barrier": {"bar": "missed, with an error in a change of substrate of 0.80 eV, against a bar of 0.40 and 1.71 for predicting no change", "least_change_taken_as_resolved": "0.8 eV"}}, "failed": {"a barrier's change between two metals on one substrate": "an error of 0.44 eV, against a bar of 0.40 and 0.38 for predicting no change", "work of separation": "an error in a change of 1.04 J/m², against a bar of 0.45 and 0.54 for predicting no change"}}, "known_limit": "Against measurements of liquid metals on crystals with a gap, this method's works of separation did worse than predicting no change. They are those of ideal, clean faces, and can be many times the measured ones, above all on diamond, SiC and nitrides. Where our DFT code holds a lanthanide's 4f shell in the core, it uses pslibrary's PAW files with an added f projector. That projector was set by agreement with VASP, so a repeat in VASP isn't wholly independent.", "warnings": ["The 4f electrons of Gd are held in the core, as for a trivalent atom, by pslibrary's PAW files with an added f projector that was set by agreement with VASP.", "Nothing tests how far the two crystals would react in time, or whether this interface could be grown. Other faces, endings or oxygen contents can give very different values."], "substrate": {"formula": "GdTaO4", "space_group": "P2/c", "lattice_lengths_A": [5.141, 5.462, 5.326], "face": "(11-1)", "cells_in_the_ending": 1, "outer_planes_before_relaxing": "O₃, Gd₂TaO at 1.0 Å, TaO at 1.3 Å, O₃ at 2.0 Å", "on_the_relaxed_bare_face": "each element's outermost atom lies at a depth of 0.0 Å for O, 1.1 Å for Ta and 1.1 Å for Gd", "hse06_gap_eV": 5.6, "r2scan_rvv10_gap_without_spin_orbit_coupling_eV": 4.54, "spin_orbit_coupling_included": true, "bare_ionisation_energy_eV": 8.11, "bare_electron_affinity_eV": 2.51}, "film": {"formula": "Pd2Si", "space_group": "P-62m", "lattice_lengths_A": [6.466, 6.466, 3.492], "face": "(10-10)", "cells_in_the_ending": 1, "outer_planes_before_relaxing": "Pd₂Si, Pd at 1.5 Å, Si at 1.9 Å, Pd at 2.2 Å", "on_the_relaxed_bare_face": "each element's outermost atom lies at a depth of 0.0 Å for Pd and 0.0 Å for Si", "note": "The lattice lengths are the unstrained crystal's, and the bare levels the strained film's.", "bare_work_function_eV": 4.72}, "fit": "2 cells of Pd₂Si(10-10) on 1 of GdTaO₄(11-1), with [0001] along [101], in 46.7 Å² and 126 atoms; the film is strained by +4.1% and −0.6% in the plane and −2.1% along its normal", "values": {"electron_barrier_eV": 1.47, "hole_barrier_eV": 4.13, "work_of_separation_J_per_m2": 1.22, "shortest_distance_across_A": 1.71, "interface_dipole_eV": 0.74}, "standard_errors": {"work_of_separation_J_per_m2": 0.09, "electron_barrier_eV": 0.02, "hole_barrier_eV": 0.02, "interface_dipole_eV": 0.03, "shortest_distance_across_A": 0.01}, "definitions": {"electron_barrier_eV": "The substrate's conduction edge less the Fermi level.", "hole_barrier_eV": "The Fermi level less the substrate's valence edge.", "work_of_separation_J_per_m2": "The energy to part the interface into two relaxed slabs, with the film still strained.", "shortest_distance_across_A": "The shortest distance between an atom of the substrate and one of the film.", "interface_dipole_eV": "How far joining raises the film's levels against the substrate's, from where a common vacuum level puts them.", "standard_errors": "Rough allowances for tied endings, a field in a slab, charge in r²SCAN's bands or a semimetal's gap on the k-mesh. They aren't statistical, and leave out the method's own error."}, "search": ["the learned potential PET-MAD, with D3's dispersion, relaxed 48 placings of 3 pairs of endings, and has a work of separation of 1.42 J/m² for this one", "GdTaO₄ ends, before relaxing and in one cell of its face, in O₃, Gd₂TaO at 1.0 Å, TaO at 1.3 Å, O₃ at 2.0 Å", "Pd₂Si ends, before relaxing and in one cell of its face, in Pd₂Si, Pd at 1.5 Å, Si at 1.9 Å, Pd at 2.2 Å", "the potential has no spin, and was given Y in place of Gd"], "other_endings": ["in the same DFT with Pd₂Si ending in Pd, Si at 0.3 Å, Pd at 0.7 Å, Pd₂Si at 2.2 Å, which ranks 0.06 J/m² behind: electron barrier 1.43 eV, hole barrier 4.17 eV, dipole +0.80 eV and work of separation 1.04 J/m², with a bare work function of 4.74 eV for Pd₂Si and Si–O nearest across (its joined cell's furthest atom, of Pd, moved 0.61 Å)", "in the same DFT with Pd₂Si ending in Pd, Si at 0.4 Å, Pd at 0.7 Å, Pd at 1.9 Å, which ranks 0.06 J/m² behind: electron barrier 1.32 eV, hole barrier 4.28 eV, dipole +0.84 eV and work of separation 1.16 J/m², with a bare work function of 4.66 eV for Pd₂Si and Si–O nearest across (its joined cell's furthest atom, of Pd, moved 0.67 Å)", "another pair of endings ties with the first, in this ranking or in the potential's alone, so its values could have come first"], "bonding": "shortest distance across 1.71 Å (Si–O, the film's atom first); contacts within 1.17 times their covalent radii and 0.7 Å of both atoms' shortest: Si–O 4.3 per nm² at 1.71–1.75 Å, Pd–Ta 2.1 per nm² at 2.75 Å, Pd–Gd 4.3 per nm² at 3.03–3.22 Å", "structure": {"cell_A": [[6.959, 0.0, 0.0], [3.341, 6.716, 0.0], [0.0, 0.0, 48.0]], "symbols": "O O O O Ta Gd Gd Ta O O O O O O O O Ta Gd Gd Ta O O O O O O O O Ta Gd Gd Ta O O O O O O O O Ta Gd Gd Ta O O O O O O O O Ta Gd Gd Ta O O O O O O O O Ta Gd Gd Ta O O O O Pd Si Pd Pd Si Pd Pd Pd Si Pd Si Pd Pd Si Pd Pd Pd Si Pd Si Pd Pd Si Pd Pd Pd Si Pd Si Pd Pd Si Pd Pd Pd Si Pd Si Pd Pd Si Pd Pd Pd Si Pd Si Pd Pd Si Pd Pd Pd Si", "substrate_atoms": 72, "positions_from_the_learned_potential_A": [[2.69, 3.65, 6.68], [6.58, 4.02, 7.11], [5.07, 6.42, 6.99], [4.56, 0.16, 7.42], [8.35, 2.98, 7.81], [3.04, 6.04, 7.81], [4.83, 2.5, 7.89], [6.46, 5.74, 7.94], [6.94, 1.6, 7.8], [2.73, 2.03, 8.76], [8.3, 4.57, 8.87], [4.66, 4.6, 8.9], [6.35, 6.18, 9.89], [9.95, 6.36, 10.06], [5.13, 2.01, 10.1], [7.84, 2.49, 10.75], [4.65, 5.11, 10.79], [3.0, 1.57, 10.93], [8.13, 4.82, 11.08], [6.49, 1.28, 11.16], [3.29, 3.91, 11.23], [6.02, 4.37, 11.82], [1.22, 0.07, 11.88], [4.77, 0.2, 12.06], [6.37, 1.76, 13.08], [2.96, 1.88, 13.25], [8.45, 4.31, 13.31], [4.22, 4.76, 13.94], [4.66, 0.69, 13.97], [6.33, 3.86, 14.11], [1.18, 0.37, 14.2], [2.85, 3.54, 14.34], [6.64, 6.19, 14.37], [9.37, 6.64, 15.0], [4.56, 2.35, 15.06], [8.11, 2.47, 15.23], [2.75, 4.03, 16.25], [6.3, 4.16, 16.43], [4.83, 6.58, 16.49], [4.22, 0.32, 17.12], [8.0, 2.96, 17.15], [9.67, 6.14, 17.29], [4.52, 2.64, 17.38], [6.19, 5.82, 17.51], [6.64, 1.74, 17.55], [2.41, 2.2, 18.18], [7.9, 4.62, 18.23], [4.49, 4.75, 18.41], [6.09, 6.3, 19.43], [9.64, 6.43, 19.6], [4.81, 2.15, 19.67], [7.57, 2.58, 20.28], [4.38, 5.22, 20.31], [2.7, 1.69, 20.4], [7.86, 4.89, 20.5], [6.19, 1.38, 20.64], [3.0, 4.02, 20.69], [5.76, 4.46, 21.34], [0.95, 0.17, 21.4], [4.47, 0.24, 21.54], [6.06, 1.84, 22.56], [2.76, 2.02, 22.73], [8.14, 4.38, 22.84], [3.94, 4.77, 23.43], [4.34, 0.69, 23.42], [6.05, 3.93, 23.57], [0.8, 0.35, 23.63], [2.54, 3.62, 23.83], [6.25, 6.27, 23.87], [9.04, 6.64, 24.37], [4.35, 2.36, 24.59], [7.86, 2.39, 24.65], [6.11, 5.16, 41.32], [2.63, 2.76, 40.93], [4.46, 0.73, 40.62], [7.87, 3.92, 39.57], [6.04, 6.16, 39.25], [2.69, 1.84, 38.73], [4.46, 0.09, 37.32], [6.12, 4.59, 37.41], [4.42, 2.81, 37.34], [2.69, 1.89, 35.92], [6.06, 6.16, 35.56], [7.86, 4.05, 35.19], [4.45, 0.69, 34.07], [6.13, 2.81, 33.71], [6.1, 5.24, 33.34], [7.87, 3.47, 31.89], [2.71, 1.21, 31.89], [7.82, 6.15, 31.89], [6.1, 5.26, 30.43], [2.66, 2.75, 30.07], [4.45, 0.77, 29.75], [7.89, 3.85, 28.76], [6.15, 6.17, 28.27], [2.73, 1.82, 27.71], [7.8, 6.57, 26.65], [6.11, 4.37, 26.6], [4.4, 2.75, 26.28], [2.63, 5.16, 41.32], [6.11, 2.76, 40.93], [0.98, 0.73, 40.62], [4.39, 3.92, 39.57], [9.52, 6.16, 39.25], [6.17, 1.84, 38.73], [0.98, 0.09, 37.32], [2.64, 4.59, 37.41], [7.9, 2.81, 37.34], [6.17, 1.89, 35.92], [9.54, 6.16, 35.56], [4.38, 4.05, 35.19], [0.97, 0.69, 34.07], [2.65, 2.81, 33.71], [2.62, 5.24, 33.34], [4.39, 3.47, 31.89], [6.19, 1.21, 31.89], [4.34, 6.15, 31.89], [9.57, 5.27, 30.46], [6.11, 2.77, 30.06], [0.96, 0.76, 29.71], [4.34, 3.92, 28.76], [9.45, 6.13, 28.27], [6.11, 1.84, 27.73], [4.32, 6.61, 26.85], [2.62, 4.35, 26.47], [7.86, 2.7, 26.33]], "relaxed_positions_A": [[2.69, 3.65, 6.68], [6.58, 4.02, 7.11], [5.07, 6.42, 6.99], [4.56, 0.16, 7.42], [8.35, 2.98, 7.81], [3.04, 6.04, 7.81], [4.83, 2.5, 7.89], [6.46, 5.74, 7.94], [6.94, 1.6, 7.8], [2.73, 2.03, 8.76], [8.3, 4.57, 8.87], [4.66, 4.6, 8.9], [6.35, 6.18, 9.89], [9.95, 6.36, 10.06], [5.13, 2.01, 10.1], [7.84, 2.49, 10.75], [4.65, 5.11, 10.79], [3.0, 1.57, 10.93], [8.13, 4.82, 11.08], [6.49, 1.28, 11.16], [3.29, 3.91, 11.23], [6.02, 4.37, 11.82], [1.22, 0.07, 11.88], [4.77, 0.2, 12.06], [6.37, 1.76, 13.08], [2.96, 1.88, 13.25], [8.45, 4.31, 13.31], [4.22, 4.76, 13.94], [4.66, 0.69, 13.97], [6.33, 3.86, 14.11], [1.18, 0.37, 14.2], [2.85, 3.54, 14.34], [6.64, 6.19, 14.37], [9.37, 6.64, 15.0], [4.56, 2.35, 15.06], [8.11, 2.47, 15.23], [2.75, 4.03, 16.25], [6.3, 4.16, 16.43], [4.83, 6.58, 16.49], [4.22, 0.32, 17.12], [8.0, 2.96, 17.15], [9.67, 6.14, 17.29], [4.52, 2.64, 17.38], [6.19, 5.82, 17.51], [6.64, 1.74, 17.55], [2.41, 2.2, 18.18], [7.9, 4.62, 18.23], [4.49, 4.75, 18.41], [6.09, 6.3, 19.43], [9.64, 6.44, 19.61], [4.83, 2.15, 19.67], [7.56, 2.58, 20.28], [4.39, 5.23, 20.34], [2.72, 1.69, 20.47], [7.86, 4.91, 20.55], [6.19, 1.38, 20.68], [3.02, 4.02, 20.71], [5.75, 4.47, 21.36], [0.94, 0.17, 21.43], [4.46, 0.28, 21.55], [6.06, 1.87, 22.58], [2.72, 2.01, 22.81], [8.14, 4.4, 22.85], [3.96, 4.79, 23.43], [4.35, 0.71, 23.46], [6.07, 3.95, 23.68], [0.84, 0.4, 23.73], [2.55, 3.65, 23.87], [6.29, 6.28, 23.91], [9.05, 6.61, 24.37], [4.35, 2.36, 24.65], [7.83, 2.5, 24.72], [6.11, 5.17, 41.4], [2.64, 2.77, 41.01], [4.46, 0.74, 40.7], [7.87, 3.93, 39.65], [6.04, 6.16, 39.34], [2.7, 1.84, 38.82], [4.47, 0.1, 37.4], [6.12, 4.6, 37.49], [4.42, 2.82, 37.42], [2.69, 1.89, 36.0], [6.06, 6.17, 35.64], [7.86, 4.06, 35.27], [4.45, 0.7, 34.15], [6.13, 2.81, 33.79], [6.1, 5.25, 33.42], [7.87, 3.48, 31.97], [2.71, 1.21, 31.97], [7.83, 6.16, 31.97], [6.11, 5.28, 30.49], [2.6, 2.76, 30.16], [4.46, 0.79, 29.8], [7.9, 3.9, 28.78], [6.14, 6.18, 28.33], [2.68, 1.84, 27.78], [7.78, 6.59, 26.73], [6.03, 4.37, 26.68], [4.38, 2.65, 26.38], [2.64, 5.17, 41.4], [6.12, 2.77, 41.01], [0.98, 0.74, 40.7], [4.39, 3.93, 39.65], [9.52, 6.16, 39.34], [6.17, 1.84, 38.82], [0.99, 0.1, 37.4], [2.64, 4.6, 37.49], [7.9, 2.82, 37.42], [6.17, 1.89, 36.0], [9.54, 6.17, 35.64], [4.38, 4.06, 35.27], [0.97, 0.7, 34.15], [2.65, 2.81, 33.79], [2.62, 5.25, 33.42], [4.39, 3.48, 31.97], [6.19, 1.21, 31.97], [4.35, 6.16, 31.97], [9.57, 5.29, 30.52], [6.17, 2.78, 30.14], [0.96, 0.77, 29.79], [4.34, 3.81, 28.91], [9.46, 6.12, 28.31], [6.16, 1.84, 27.77], [4.32, 6.61, 26.9], [2.69, 4.35, 26.52], [7.87, 2.75, 26.41]], "largest_force_eV_per_A": 0.025}, "run_times": ["structure search with the learned potential PET-MAD and D3 (126 atoms): 283 s on 16 vCPUs (AMD EPYC).", "r²SCAN+rVV10 potentials and edges of a bulk crystal in our DFT code (12 atoms): 5 s on 16 vCPUs (AMD EPYC).", "HSE06 band edges of a bulk crystal in our DFT code (12 atoms): 31 s on 16 vCPUs (AMD EPYC).", "r²SCAN+rVV10 relaxation of a slab in our DFT code, 7 runs (72 to 126 atoms): 650 to 4,247 s each on 16 vCPUs (AMD EPYC, Intel Xeon).", "r²SCAN+rVV10 single point of a slab in our DFT code, 4 runs (72 to 126 atoms): 416 to 3,111 s each on 16 vCPUs (Intel Xeon).", "r²SCAN+rVV10 relaxation of a slab in our DFT code, 3 runs (54 atoms): 160 to 198 s each on 16 vCPUs (Intel Xeon).", "r²SCAN+rVV10 single point of a slab in our DFT code, 3 runs (54 atoms): 125 to 201 s each on 16 vCPUs (Intel Xeon)."]}